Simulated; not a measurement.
{"formula": "Fr2NpS4", "space_group": "I4/mmm", "property": "effective masses", "method": {"name": "r²SCAN+rVV10 without spin–orbit coupling or phonons, as the bare bands' conductivity masses, averaged over each edge's carriers at 300 K", "program": "The DFT code and BoltzTraP2 26.3.1", "known_error": "We have no test on magnets or on bands as narrow as its electrons', whose masses depend strongly on the functional, and whose real carriers often hop as small polarons."}, "notes": ["A carrier's mass is the harmonic mean over directions.", "The distance to the next band is the least at one k-point, among the states within 0.1 eV of the edge.", "The moments are held in their order, which a real crystal may have lost at 300 K. Another order, even of nearly the same energy, can halve or double a heavy mass.", "Values are capped at 50 mₑ. A heavier mass is only rough, and the interpolation's noise can make it far too light.", "In reality an actinide's 5f bands are much changed by spin–orbit coupling and by correlation, which are left out, so the figures for any edge that is made of them are only a rough guide.", "The remaining notes are on the crystal's structure and ground state.", "Nearly all the compounds of Fr from which the hull is built are copies of like elements' compounds, so a missing competing phase is likelier than usual.", "A partly filled 5f shell has several states in r²SCAN, and a calculation can end in one that is up to 0.1 eV per atom above the lowest, with another gap and another ranking of the magnetic orders.", "The ground state's moments on neptunium are the spins alone, without the orbital moments that spin–orbit coupling brings. The real moments on neptunium, and their order, may be quite different, or they may vanish.", "r²SCAN puts the filled 5f levels of neptunium too high and the empty ones too low, so the real gap may be much wider than r²SCAN's.", "The ground state's two gaps alone don't show whether spin–orbit coupling has inverted the bands.", "With spin–orbit coupling a gap in r²SCAN+rVV10 is usually too narrow, unless the bands are inverted, so it needn't be nearer the real one than the gap without.", "r²SCAN+rVV10 can choose the wrong magnetic order, or give one to a crystal that really has none."], "caution": "Some of these results are doubtful; see the notes after them.", "values": {"electron_mass_mₑ": 4.4, "electron_masses_by_direction_mₑ": {"in the ab plane": 2.9, "along c": "over 50"}, "electron_density_of_states_mass_mₑ": 9.5, "effective_density_of_conduction_states_at_300_K_per_cm3": 7.3e+20, "distance_to_the_next_conduction_band_of_its_spin_eV": 0.0, "hole_mass_mₑ": 1.5, "hole_masses_by_direction_mₑ": {"in the ab plane": 1.0, "along c": 10}, "hole_density_of_states_mass_mₑ": 3.6, "effective_density_of_valence_states_at_300_K_per_cm3": 1.7e+20, "distance_to_the_next_valence_band_of_its_spin_eV": 0.0}, "structure": {"cell": {"a": 5.188, "c": 17.448}, "sites": [["Fr", "4e", 0, 0, 0.3487], ["Np", "2a", 0, 0, 0], ["S", "4c", 0, 0.5, 0], ["S", "4e", 0, 0, 0.1397]], "relaxed_in": "r²SCAN+rVV10", "starting_structure": "a guess, made by putting other elements into another crystal's structure, with its cell estimated from like compounds, by learned potentials and a fit to DFT's volumes"}, "ground_state": {"method": "r²SCAN+rVV10", "program": "dft", "energy_above_hull_meV_per_atom": 67, "magnetic_order": "antiferromagnetic"}, "notes_on_the_results": {"notes": ["Spin–orbit coupling, which is left out, takes much of r²SCAN+rVV10's gap, so the real masses may be far from these, and even several times lighter.", "Electrons: 2.93 mₑ in the ab plane and 620 along c, with a harmonic mean of 4.38. Their density-of-states mass, with all bands and valleys, is 9.45 mₑ. At the edge's own wavevector, the next band of its spin lies 0.38 eV higher. Among the states within 0.1 eV of the edge, that vertical distance falls to zero.", "The gap of these bands, 0.49 eV, is well under HSE06's, 0.91, so their edges may be other states than the real ones, or have other shapes.", "The magnetic cell is twice as large as the crystal's primitive cell. That folds the bands, so the next band can be the same one, brought from another wavevector."]}, "run_times": {"this_property": ["r²SCAN+rVV10 single point with band energies, 6 runs (14 atoms, 200 k-points, spin-polarised): from 55 s (bands at 27 k-points) to 3.9 min (bands at 320 k-points) on 16 vCPUs, summing to 13 min.", "BoltzTraP2, band interpolation and Boltzmann transport (14 atoms, 12 bands, 674 irreducible k-points): 13 s on 4 vCPUs (AMD EPYC).", "Together these used 3.4 vCPU-hours."]}}